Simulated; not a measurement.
{"series": "Ordered monolayers: R = undec-10-enyl; bare Al(111); 4.15 molecules per nm²", "what_changes": "the head", "about": "These values are gathered from the members' own records, and the series may have further members that aren't given here. A pair of members is compared in the methods that have both. The methods disagree on it if two put it in opposite orders, each by more than any stated margin, and it's otherwise too close to tell if one is within that margin. Signs are counted likewise. A percentage is null where the mean size is within the margin. Agreement between methods doesn't show that they're right.", "quantities": [{"quantity": "the energy of the equation, per molecule, in eV", "methods_and_checks": ["Plane-wave PAW DFT in VASP 6.6.1, at 0 K with no vibrations. rev-vdW-DF2 relaxed the structures, and r²SCAN+rVV10, optB88-vdW and BEEF-vdW are single points on those. This slab is thin: in single points with six more planes, three layers bound 0.05 to 0.14 eV (3 to 4%) more weakly, and their changes of work function were up to 0.1 eV (8%) more negative. These calculations missed our marks against measured monolayers, as their changes of work function are off by 69 to 87%, mostly too negative, and their energies are unchecked. A second, harder search of 55 random layers found a packing over 0.1 eV lower for 3 of them, by up to 0.3 eV (16%). It moved their changes of work function, which depend strongly on the packing, by about 0.14 eV (12%) on average, and by up to 1.6 eV."], "members": [{"member": "R–COOH → RCOO* + ½ H₂", "rev-vdW-DF2": -2.61, "r²SCAN+rVV10": -2.61, "optB88-vdW": -3.1, "BEEF-vdW": -2.33}, {"member": "R–PO(OH)₂ → RPO₃H* + ½ H₂", "rev-vdW-DF2": -3.3, "r²SCAN+rVV10": -3.29, "optB88-vdW": -3.82, "BEEF-vdW": -2.87}, {"member": "R–SH → RS* + ½ H₂", "rev-vdW-DF2": -2.04, "r²SCAN+rVV10": -1.98, "optB88-vdW": -2.42, "BEEF-vdW": -1.69}], "agreement": {"margin": 0.1, "all methods": {"on_each_member's_sign": {"agree": 3, "disagree": 0}, "on_each_pair's_order": {"agree": 3, "disagree": 0}}, "r²SCAN+rVV10 against rev-vdW-DF2": {"on_each_member's_sign": {"agree": 3, "disagree": 0}, "on_each_pair's_order": {"agree": 3, "disagree": 0}, "mean_difference": 0.0233, "mean_absolute_difference_as_percent_of_the_mean_size": 0.9, "mean_absolute_difference_in_changes_between_members_as_percent_of_their_mean_size": 4.8}, "optB88-vdW against rev-vdW-DF2": {"on_each_member's_sign": {"agree": 3, "disagree": 0}, "on_each_pair's_order": {"agree": 3, "disagree": 0}, "mean_difference": -0.463, "mean_absolute_difference_as_percent_of_the_mean_size": 17.5, "mean_absolute_difference_in_changes_between_members_as_percent_of_their_mean_size": 11.1}, "BEEF-vdW against rev-vdW-DF2": {"on_each_member's_sign": {"agree": 3, "disagree": 0}, "on_each_pair's_order": {"agree": 3, "disagree": 0}, "mean_difference": 0.353, "mean_absolute_difference_as_percent_of_the_mean_size": 13.3, "mean_absolute_difference_in_changes_between_members_as_percent_of_their_mean_size": 11.9}}}, {"quantity": "the change of work function, in eV", "methods_and_checks": ["Plane-wave PAW DFT in VASP 6.6.1, at 0 K with no vibrations. rev-vdW-DF2 relaxed the structures, and r²SCAN+rVV10, optB88-vdW and BEEF-vdW are single points on those. This slab is thin: in single points with six more planes, three layers bound 0.05 to 0.14 eV (3 to 4%) more weakly, and their changes of work function were up to 0.1 eV (8%) more negative. These calculations missed our marks against measured monolayers, as their changes of work function are off by 69 to 87%, mostly too negative, and their energies are unchecked. A second, harder search of 55 random layers found a packing over 0.1 eV lower for 3 of them, by up to 0.3 eV (16%). It moved their changes of work function, which depend strongly on the packing, by about 0.14 eV (12%) on average, and by up to 1.6 eV."], "members": [{"member": "R–COOH → RCOO* + ½ H₂", "rev-vdW-DF2": -1.28, "r²SCAN+rVV10": -1.41, "optB88-vdW": -1.24, "BEEF-vdW": -1.2}, {"member": "R–PO(OH)₂ → RPO₃H* + ½ H₂", "rev-vdW-DF2": -1.46, "r²SCAN+rVV10": -1.57, "optB88-vdW": -1.43, "BEEF-vdW": -1.38}, {"member": "R–SH → RS* + ½ H₂", "rev-vdW-DF2": -0.52, "r²SCAN+rVV10": -0.6, "optB88-vdW": -0.47, "BEEF-vdW": -0.45}], "agreement": {"margin": 0.3, "all methods": {"on_each_member's_sign": {"agree": 3, "disagree": 0}, "on_each_pair's_order": {"agree": 2, "disagree": 0, "too_close_to_tell": 1}}, "r²SCAN+rVV10 against rev-vdW-DF2": {"on_each_member's_sign": {"agree": 3, "disagree": 0}, "on_each_pair's_order": {"agree": 2, "disagree": 0, "too_close_to_tell": 1}, "mean_difference": -0.107, "mean_absolute_difference_as_percent_of_the_mean_size": 9.8, "mean_absolute_difference_in_changes_between_members_as_percent_of_their_mean_size": 5.3}, "optB88-vdW against rev-vdW-DF2": {"on_each_member's_sign": {"agree": 3, "disagree": 0}, "on_each_pair's_order": {"agree": 2, "disagree": 0, "too_close_to_tell": 1}, "mean_difference": 0.04, "mean_absolute_difference_as_percent_of_the_mean_size": 3.7, "mean_absolute_difference_in_changes_between_members_as_percent_of_their_mean_size": 2.1}, "BEEF-vdW against rev-vdW-DF2": {"on_each_member's_sign": {"agree": 3, "disagree": 0}, "on_each_pair's_order": {"agree": 2, "disagree": 0, "too_close_to_tell": 1}, "mean_difference": 0.0767, "mean_absolute_difference_as_percent_of_the_mean_size": 7.1, "mean_absolute_difference_in_changes_between_members_as_percent_of_their_mean_size": 1.1}}}]}